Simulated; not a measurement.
{"subject": "Segregation of S to the Σ3 (111)[1-10] symmetric tilt boundary of Ir (fcc)", "series": ["Guests at the Σ3 (111)[1-10] symmetric tilt boundary of Ir (fcc), in which the guest changes", "S at the grain boundaries of Ir (fcc), in which the boundary changes", "S at the Σ3 (111)[1-10] symmetric tilt boundary of fcc metals, in which the host changes"], "method": "Plane-wave PAW r²SCAN, at a cutoff of 570 eV, with no spin–orbit coupling, zero-point energy or entropy. The periodic cell has 144 sites and one guest for every 0.77 nm² of the boundary, 9.4 Å from its images. Its size is fixed, and its second boundary, whose atoms are held, is 13.3 Å away. The learned potential PET-MAD proposed forms at the boundary from 33 starts. r²SCAN relaxed 7 of those forms, mostly the likeliest to be lowest. The perfect crystal, in a cell of 108 sites, was searched likewise. The starts had the guest both on sites and in holes, and an atom that it replaces goes to the perfect crystal. A guest beside a vacancy wasn't tried, and a large one may lie lower there. Relaxations ran to 0.015 eV/Å, looser than the program's default, on 6 k-points with a Gaussian smearing of 0.25 eV. Each energy is a single point on 30 k-points, at a smearing of 0.15 eV, with a search for lower electronic states, extrapolated to no smearing. In those the program solves a few k-points and interpolates to the rest, which isn't its default, and the search's trials take a coarser mesh. The other cells' meshes are about as dense. The other methods are such single points on r²SCAN's lowest structures, scaled to their own volume of Ir: PBEsol (330 eV, lengths × 0.9959) and RPBE (330 eV, lengths × 1.011). Neighbours are an element's atoms up to 1.25 times as far as its nearest. A segregation energy is a form's energy less that of the guest's lowest form in the perfect crystal, so a negative one means that the boundary binds it. Whether the guest would dissolve or precipitate isn't tested.", "known_errors": "In our tests on 14 cases in metals, twice the area moved the lowest segregation energy by 0.04 eV on average (6% of the mean size, and at most 0.20 eV), and the change in the work of separation by 0.05 eV on average (5% of the mean size, and at most 0.39 eV). Harder searches on other potentials found a form over 0.05 eV lower, in the bulk or at the boundary, in none of 40 random cases, and on the faces in 1 of 40.", "lab_check": "This sort missed its lab check, of segregation energies in metals. Differences between guests' enthalpies in one metal were off by 0.43 eV, or 139% of their measured size. The median of three of our higher-energy boundaries stood for a polycrystal. Ours is the lowest site's energy at 0 K, while a measurement is made hot, and averages over many sites.", "clean_boundary": {"method": "r²SCAN", "crystal": "fcc", "sigma": 3, "disorientation_deg": 60.0, "excess_volume_A": 0.0, "work_of_separation_J_m2": 4.87, "roomiest_hole_radius_A": 1.93, "roomiest_hole_radius_in_the_bulk_A": 1.92, "repeat_in_coincidence_cells": 1, "found_by": "A search of 3,887 trials on interatomic potentials, ranked by the learned PET-MAD, varied the grains' slide, the boundary's number of atoms and its repeat, at the crystal's composition. r²SCAN relaxed the lowest candidates, and this is the lowest of those that ended soundly, or the simplest that ties with it."}, "in_the_perfect_crystal": [{"form": "in place of Ir", "r²SCAN": {"site_without_the_guest": {"neighbours": "12 Ir at a mean 2.72 Å", "Voronoi_volume_A3": 14.2}, "guest_off_that_site_A": 0.62, "guest_to_neighbours_A": {"Ir": [2.34, 2.34, 2.34, 2.35, 2.83, 2.83, 2.83, 2.83]}, "guest_Voronoi_volume_A3": 14.2, "largest_move_of_the_host_A": 0.05, "guest_Bader_charge_e": -0.19}}], "at_the_boundary": [{"form": "in place of Ir, 0.4 Å from the plane", "such_places_per_nm2": 15.62, "r²SCAN": {"site_without_the_guest": {"neighbours": "12 Ir at a mean 2.73 Å", "Voronoi_volume_A3": 14.3}, "guest_off_that_site_A": 0.63, "guest_to_neighbours_A": {"Ir": [2.34, 2.34, 2.34, 2.34, 2.83, 2.84, 2.84]}, "guest_Voronoi_volume_A3": 14.2, "largest_move_of_the_host_A": 0.05, "guest_Bader_charge_e": -0.19, "segregation_energy_eV": -0.21}}, {"form": "in place of Ir, 1.8 Å from the plane", "such_places_per_nm2": 31.24, "r²SCAN": {"site_without_the_guest": {"neighbours": "12 Ir at a mean 2.72 Å", "Voronoi_volume_A3": 14.2}, "guest_off_that_site_A": 0.64, "guest_to_neighbours_A": {"Ir": [2.33, 2.34, 2.35, 2.35, 2.81, 2.82, 2.82, 2.86]}, "guest_Voronoi_volume_A3": 14.2, "largest_move_of_the_host_A": 0.05, "guest_Bader_charge_e": -0.18, "segregation_energy_eV": -0.14}}], "lowest_form": {"segregation_energy_eV": {"r²SCAN": -0.21, "PBEsol": -0.21, "RPBE": -0.19}, "agreement": "The methods agree on the sign. In r²SCAN, PBEsol and RPBE the boundary binds the guest. They span 0.02 eV, or 10% of the largest."}, "cohesion": {"method": "The cell is parted at the weakest cut that was found for the clean boundary (others may be as weak) by 13 Å of vacuum, with a dipole correction, and relaxed. The change in the work of separation is the guest's energy on the faces less that in its lowest form at the boundary (Rice and Wang's measure), so a positive one strengthens it and a negative one embrittles it. This is ideal brittle parting, with no plasticity, and it matters only as far as the guest gathers there. r²SCAN relaxed 3 of the potential's forms on the faces.", "lab_check": "This sort passed its lab check, of the sign of a guest's effect on cohesion in metals. Most of those measurements are loose, and the size of the change is unchecked.", "with_the_guest_in_its_lowest_form_on_or_just_under_either_face": {"form": "added, 1.7 Å beyond the outermost plane of a face", "r²SCAN": {"guest_to_neighbours_A": {"Ir": [2.29, 2.29, 2.29]}, "largest_move_of_the_host_A": 0.09, "guest_Bader_charge_e": -0.25, "change_in_work_function_eV": -0.14, "segregation_energy_eV": -5.01}, "change_in_work_of_separation_eV_per_guest": {"r²SCAN": -4.8, "PBEsol": -4.6, "RPBE": -4.47}, "at_this_coverage": {"r²SCAN": {"J_m2": -1.0, "percent_of_the_clean_work": -20.6}}, "agreement": "The methods agree on the sign. In r²SCAN, PBEsol and RPBE it lowers the work of separation of the boundary. They span 0.33 eV, or 7% of the largest."}, "with_the_guest_left_where_that_cut_finds_it": {"form": "1.7 Å beyond the outermost plane of a face, with one Ir site left empty on the other face", "r²SCAN": {"site_without_the_guest": {"neighbours": "9 Ir at a mean 2.70 Å"}, "guest_to_neighbours_A": {"Ir": [2.29, 2.29, 2.29]}, "largest_move_of_the_host_A": 0.08, "guest_Bader_charge_e": -0.26, "change_in_work_function_eV": -0.14, "segregation_energy_eV": -3.26}, "change_in_work_of_separation_eV_per_guest": {"r²SCAN": -3.05, "PBEsol": -2.7, "RPBE": -2.87}, "at_this_coverage": {"r²SCAN": {"J_m2": -0.64, "percent_of_the_clean_work": -13.1}}, "agreement": "The methods agree on the sign. In r²SCAN, PBEsol and RPBE it lowers the work of this parting, which isn't the easiest. They span 0.35 eV, or 11% of the largest."}}, "structure": {"about": "The lowest form at the boundary, relaxed in r²SCAN, in Å, from the guest outwards. The boundary is normal to z.", "cell": [[8.156, -4.709, 0.0], [8.156, 4.709, 0.0], [0.0, 0.0, 26.646]], "atoms": "S 0.00 0.00 0.00; Ir 0.90 -2.13 0.38; Ir 2.29 0.28 0.38; Ir -0.47 -1.32 -1.88; Ir 0.91 1.06 -1.88; Ir -1.84 1.06 -1.87; Ir -1.85 -2.12 0.37; Ir 0.91 2.66 0.37; Ir -0.46 -1.31 2.61; Ir 0.91 1.05 2.61; Ir -3.18 0.25 0.36; Ir -1.81 2.63 0.36; Ir 2.29 -1.32 -1.89; Ir -1.81 1.04 2.57; Ir 2.26 -1.30 2.59; Ir -3.16 -1.30 -1.86; Ir -0.46 3.39 -1.86; Ir 0.92 -0.53 -4.10; Ir 0.91 -3.68 -1.88; Ir 3.64 1.05 -1.88; Ir 3.65 -2.11 0.36; Ir -3.15 -1.29 2.58; Ir -0.45 3.37 2.58; Ir -0.43 -4.45 0.36; Ir 3.64 2.60 0.36; Ir -1.80 -0.53 -4.08; Ir -0.44 1.83 -4.08; Ir -1.81 -3.66 -1.88; Ir 2.27 3.40 -1.88; Ir 0.91 -3.67 2.59; Ir 3.63 1.04 2.59; Ir -1.80 -3.67 2.59; Ir 2.27 3.40 2.59; Ir 0.91 -0.52 4.80; Ir -4.52 1.04 -1.88; Ir 4.99 0.25 0.36; Ir -0.44 -2.90 -4.11; Ir 2.29 1.83 -4.11; Ir -1.81 -0.53 4.79; Ir -0.45 1.83 4.79; Ir -4.52 1.05 2.59; Ir 4.99 -1.31 -1.88; Ir 2.27 -2.88 -4.08; Ir 3.63 -0.52 -4.08; Ir -3.17 1.83 -4.10; Ir -0.45 -2.89 4.81; Ir 2.28 1.83 4.81; Ir 4.99 -1.32 2.59; Ir -5.87 0.26 0.36; Ir -3.16 -2.88 -4.08; Ir 0.92 4.18 -4.08; Ir 2.27 -2.88 4.80; Ir 3.63 -0.52 4.80; Ir -3.17 1.83 4.81; Ir -4.52 -0.53 -4.08; Ir -0.45 0.26 -6.31; Ir -3.16 -2.88 4.80; Ir 0.91 4.18 4.80; Ir -4.52 -0.52 4.80; Ir 0.92 -2.10 -6.31; Ir 2.27 0.26 -6.31; Ir -1.80 -2.10 -6.31; Ir 0.91 2.61 -6.31; Ir -0.45 0.26 7.02; Ir -3.16 0.26 -6.31; Ir -1.80 2.61 -6.31; Ir 0.91 -2.09 7.02; Ir 2.27 0.26 7.02; Ir -1.81 -2.09 7.02; Ir 0.91 2.61 7.02; Ir 6.35 -0.53 -4.08; Ir 3.64 -2.10 -6.30; Ir -3.16 0.26 7.02; Ir -1.80 2.61 7.02; Ir 6.35 -0.53 4.80; Ir -4.52 -2.10 -6.31; Ir 5.00 0.26 -6.31; Ir 3.64 -2.10 7.01; Ir -0.45 -4.45 7.01; Ir 3.63 2.61 7.01; Ir 4.99 0.26 7.02; Ir -5.88 0.26 -6.31; Ir -0.44 -1.31 -8.53; Ir 0.92 1.04 -8.53; Ir -1.80 1.04 -8.53; Ir 2.28 -1.31 -8.53; Ir -5.88 0.26 7.02; Ir -3.17 -1.31 -8.53; Ir -0.44 3.40 -8.53; Ir 0.92 -3.67 -8.53; Ir 3.63 1.04 -8.53; Ir -0.45 -1.31 9.24; Ir 0.91 1.04 9.24; Ir -1.80 -3.67 -8.53; Ir -1.81 1.04 9.24; Ir 2.27 -1.31 9.24; Ir -4.52 1.04 -8.53; Ir -3.17 -1.31 9.24; Ir -0.45 3.40 9.24; Ir 7.71 0.25 -6.31; Ir 4.99 -1.31 -8.53; Ir 0.91 -3.67 9.24; Ir 3.63 1.04 9.24; Ir -1.81 -3.67 9.24; Ir -4.53 1.04 9.24; Ir -5.88 -1.31 -8.53; Ir 4.99 -1.31 9.24; Ir 0.91 -0.53 -10.74; Ir -1.80 -0.53 -10.74; Ir -0.45 1.83 -10.74; Ir -5.88 -1.31 9.24; Ir -0.44 -2.88 -10.74; Ir 2.27 1.83 -10.74; Ir -3.16 1.83 -10.74; Ir 3.63 -0.53 -10.74; Ir 2.27 -2.88 -10.74; Ir 0.91 -0.53 11.45; Ir -3.16 -2.88 -10.74; Ir 0.91 4.18 -10.74; Ir -1.81 -0.53 11.45; Ir -0.45 1.83 11.45; Ir -4.52 -0.53 -10.74; Ir -0.45 -2.88 11.45; Ir 2.27 1.83 11.45; Ir -3.17 1.83 11.45; Ir 2.27 -2.88 11.45; Ir 3.63 -0.53 11.45; Ir -3.17 -2.88 11.45; Ir -4.53 -0.53 11.45; Ir 6.35 -0.53 -10.74; Ir -0.45 0.26 -12.97; Ir 6.35 -0.53 11.45; Ir 0.91 -2.10 -12.97; Ir 2.27 0.26 -12.97; Ir -1.81 -2.10 -12.97; Ir 0.91 2.61 -12.97; Ir -3.16 0.26 -12.97; Ir -1.81 2.61 -12.97; Ir -7.24 -0.53 11.45; Ir 3.63 -2.10 -12.97; Ir -0.45 -4.45 -12.97; Ir -4.52 -2.10 -12.97; Ir 4.99 0.26 -12.97; Ir -5.88 0.26 -12.97"}, "run_times": ["relaxations with the learned potential PET-MAD, which propose the guest's sites, 3 runs (108 to 144 atoms): 92 to 151 s each on 16 vCPUs (AMD EPYC, Intel Xeon).", "r²SCAN relaxation, 4 runs (108 to 109 atoms): 135 to 284 s each on 8 vCPUs (AMD EPYC).", "r²SCAN single point, with a search for lower electronic states, in the DFT code, 4 runs (108 to 144 atoms): 302 to 1,921 s each on 16 vCPUs (AMD EPYC).", "r²SCAN single point, with a search for lower electronic states, in the DFT code (108 atoms): 52 s on one H100.", "PBEsol stresses of the perfect crystal, for its lattice, in the DFT code (1 atoms): 5 s on 16 vCPUs (AMD EPYC).", "PBEsol single point, with a search for lower electronic states, in the DFT code, 2 runs (108 atoms): 139 to 240 s each on 8 vCPUs (AMD EPYC).", "RPBE stresses of the perfect crystal, for its lattice, in the DFT code (1 atoms): 5 s on 16 vCPUs (AMD EPYC).", "RPBE single point, with a search for lower electronic states, in the DFT code, 2 runs (108 atoms): 145 to 187 s each on 8 vCPUs (AMD EPYC).", "r²SCAN relaxation, 10 runs (144 to 145 atoms): 202 to 626 s each on 16 vCPUs (AMD EPYC).", "r²SCAN relaxation (144 atoms): 16 s on one H100.", "PBEsol single point, with a search for lower electronic states, in the DFT code, 5 runs (144 to 145 atoms): 25 to 39 s each on one H200.", "RPBE single point, with a search for lower electronic states, in the DFT code, 5 runs (144 to 145 atoms): 25 to 44 s each on one H200.", "r²SCAN relaxation, 3 runs (144 to 145 atoms): 20 to 35 s each on one H200.", "r²SCAN single point, with a search for lower electronic states, in the DFT code, 4 runs (144 to 145 atoms): 113 to 125 s each on one H200.", "r²SCAN single point, with a search for lower electronic states, in the DFT code, in which at least one calculation stopped for want of memory, 3 runs (144 to 145 atoms): 2,996 to 3,281 s each on 16 vCPUs (AMD EPYC)."]}